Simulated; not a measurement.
{"formula": "Fr2IBr", "space_group": "R-3m", "property": "Bader charges", "method": {"name": "r²SCAN+rVV10, with Bader's analysis of the density", "program": "our DFT code", "known_error": "In our tests on over 100 crystals, our DFT code's and VASP's mean charges of an element differed by 0.01 e in the median, and by about 0.3 e at most, in perchlorates, where our DFT code's match a calculation with all the electrons."}, "notes": ["A Bader charge is not an oxidation state: in a salt it's usually smaller, and in an alloy it also counts how the atoms share the space.", "Our own script averages the atoms' charges, and gives any maximum of the density on a bond between two like atoms of a non-metal or metalloid to those atoms.", "The values leave out spin–orbit coupling.", "The remaining notes are on the crystal's structure and ground state.", "Nearly all the compounds of Fr from which the hull is built are copies of like elements' compounds, so a missing competing phase is likelier than usual.", "The gap of a halide in r²SCAN+rVV10 is typically 25 to 35% too narrow, by our tests.", "With spin–orbit coupling a gap in r²SCAN+rVV10 is usually too narrow, so it needn't be nearer the real one than the gap without."], "structure": {"cell": {"a": 5.366, "c": 26.287}, "sites": [["Fr", "6c", 0, 0, 0.2439], ["I", "3a", 0, 0, 0], ["Br", "3b", 0, 0, 0.5]], "relaxed_in": "r²SCAN+rVV10", "starting_structure": "a guess, made by putting other elements into another crystal's structure, with its cell estimated from like compounds, by learned potentials and a fit to DFT's volumes"}, "values": {"mean_charges_e": {"Fr": 0.83, "I": -0.82, "Br": -0.85}, "mean_basin_volumes_Å3": {"Fr": 47.1, "I": 63.1, "Br": 49.1}}, "ground_state": {"method": "r²SCAN+rVV10", "program": "our DFT code", "energy_above_hull_meV_per_atom": 58, "magnetic_order": "none"}, "notes_on_the_results": {"notes": ["The basins leave out 6% of the cell, where the density is under 0.001 electrons per bohr³."]}, "run_times": {"this_property": ["Our DFT code, r²SCAN+rVV10 single point with Bader charges (4 atoms, 196 k-points): 26 s on 4 vCPUs (Intel Xeon)."]}}